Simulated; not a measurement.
{"material": "P6₃/mmc Zr(10-10) on P-1 Fe₃Al₂Si₃(001)", "family": "metals on semiconductors and insulators", "design": {"substrate": "Fe3Al2Si3", "film": "Zr", "fit": 1}, "method": "One abrupt interface between two stoichiometric slabs in vacuum, at 0 K, with the film strained to the substrate. Indices are on the axes of each space group's standard setting. Each crystal was relaxed beforehand in r²SCAN+rVV10 in VASP. The learned potential PET-MAD ranked its faces and endings, and with D3 chose the arrangement, and but for magnetic metals and some other magnets set the film's thinning and inner displacements and each slab's far face, which DFT holds as they are. r²SCAN+rVV10 in our DFT code (PAW, 480 eV, dipole correction) relaxed up to 6 Å on each side of the interface, and the same atoms of each slab alone, for up to three pairs of endings. The values are those of the pair with the highest work of separation less the cost of its two cuts, which is the potential's less what the bare slabs gain in DFT. Band edges are those of the unstrained bulk crystals in HSE06, plus any spin–orbit shift from r²SCAN in VASP, lined up by the atoms' potentials in each slab's middle, and followed to the interface along any field there.", "check_against_measurements": {"summary": "The barriers were compared with published measurements on 249 pairs, whatever face was measured and with a pair's two barriers related by its measured gap, and were 0.45 eV off for electrons and 0.53 for holes (root mean square), with the largest misses on wide gaps. Their differences between two substrates under one metal beat predicting none, though for electrons only narrowly without the gaps of over 5 eV, but those between two metals on one substrate didn't: they were 0.44 eV off against 0.38, though 70% of those measured at 0.2 eV or more had the right sign. The works were compared with those of 62 pairs, mostly from liquid drops on ceramics or glass and then raised by 28% (the median by which the solid metals' calculated surface energies exceed their liquids' measured surface tensions), and were 0.76 J/m² too high on average, most of all on nitrides, SiC and diamond, and their differences were worse than predicting none (1.04 against 0.54 J/m²). The dipole is unchecked. Where two metals' barriers were calculated to differ by 0.65 eV or more, the measured difference was typically a third of that, so a ranking of metals is the calculation's, and may not hold in real contacts. The 25 electron barriers that were calculated at 0.6 eV or less, with 1.5 eV or more for holes, were 0.5 eV too low on average. About a fifth of the library was added after this comparison: most of its magnets, ordered alloys and semimetals, every crystal of over 24 atoms, and those with Pr, Nd or a noble gas. Eleven electron barriers with those metals, seven of them Cr's, were then 0.77 eV off, or 0.43 without Cr on BN, which was 2.2 eV too low. Three more were stopped unfinished.", "properties": {"electron barrier": {"bar": "missed, with an error in a change of substrate of 0.63 eV, against a bar of 0.40 and 1.31 for predicting no change", "least_change_taken_as_resolved": "0.65 eV"}, "hole barrier": {"bar": "missed, with an error in a change of substrate of 0.80 eV, against a bar of 0.40 and 1.71 for predicting no change", "least_change_taken_as_resolved": "0.8 eV"}}, "failed": {"a barrier's change between two metals on one substrate": "an error of 0.44 eV, against a bar of 0.40 and 0.38 for predicting no change", "work of separation": "an error in a change of 1.04 J/m², against a bar of 0.45 and 0.54 for predicting no change"}}, "known_limit": "Against measurements of liquid metals on crystals with a gap, this method's works of separation did worse than predicting no change. They are those of ideal, clean faces, and can be many times the measured ones, above all on diamond, SiC and nitrides.", "warnings": ["Nothing tests how far the two crystals would react in time, or whether this interface could be grown. Other faces, endings or oxygen contents can give very different values."], "caution": "Some of these results are doubtful; see the notes after them.", "substrate": {"formula": "Fe3Al2Si3", "space_group": "P-1", "lattice_lengths_A": [4.556, 6.258, 7.379], "face": "(001)", "cells_in_the_ending": 1, "outer_planes_before_relaxing": "Al, Fe at 0.7 Å, Si at 1.1 Å, FeAl at 2.1 Å", "on_the_relaxed_bare_face": "each element's outermost atom lies at a depth of 0.0 Å for Al, 0.5 Å for Fe and 0.9 Å for Si", "hse06_gap_eV": 1.0, "r2scan_rvv10_gap_without_spin_orbit_coupling_eV": 0.41, "spin_orbit_coupling_included": false, "bare_ionisation_energy_eV": 4.72, "bare_electron_affinity_eV": 3.72}, "film": {"formula": "Zr", "space_group": "P6_3/mmc", "lattice_lengths_A": [3.236, 3.236, 5.14], "face": "(10-10)", "cells_in_the_ending": 1, "outer_planes_before_relaxing": "Zr, Zr at 0.9 Å, Zr at 2.8 Å", "note": "The lattice lengths are the unstrained crystal's, and the bare levels the strained film's.", "bare_work_function_eV": 3.9}, "fit": "5 cells of Zr(10-10) on 3 of Fe₃Al₂Si₃(001), with [1-21-3] along [010], in 84.1 Å² and 242 atoms; the film is strained by +3.0% and −1.9% in the plane and −0.2% along its normal", "values": {"electron_barrier_eV": 0.81, "hole_barrier_eV": 0.2, "work_of_separation_J_per_m2": 4.14, "shortest_distance_across_A": 2.43, "interface_dipole_eV": -0.62}, "standard_errors": {"electron_barrier_eV": 0.2, "hole_barrier_eV": 0.2, "interface_dipole_eV": 0.2}, "definitions": {"electron_barrier_eV": "The substrate's conduction edge less the Fermi level.", "hole_barrier_eV": "The Fermi level less the substrate's valence edge.", "work_of_separation_J_per_m2": "The energy to part the interface into two relaxed slabs, with the film still strained.", "shortest_distance_across_A": "The shortest distance between an atom of the substrate and one of the film.", "interface_dipole_eV": "How far joining raises the film's levels against the substrate's, from where a common vacuum level puts them.", "standard_errors": "Rough allowances for tied endings, a field in a slab, charge in r²SCAN's bands or a semimetal's gap on the k-mesh. They aren't statistical, and leave out the method's own error."}, "search": ["the learned potential PET-MAD, with D3's dispersion, relaxed 32 placings, and has a work of separation of 4.40 J/m² for this one", "Fe₃Al₂Si₃ ends, before relaxing and in one cell of its face, in Al, Fe at 0.7 Å, Si at 1.1 Å, FeAl at 2.1 Å", "Zr ends, before relaxing and in one cell of its face, in Zr, Zr at 0.9 Å, Zr at 2.8 Å"], "other_endings": [], "bonding": "shortest distance across 2.43 Å (Zr–Fe, the film's atom first); contacts within 1.17 times their covalent radii and 0.7 Å of both atoms' shortest: Zr–Fe 11.9 per nm² at 2.43–3.44 Å, Zr–Si 10.7 per nm² at 2.70–3.23 Å, Zr–Al 15.5 per nm² at 2.70–3.21 Å", "structure": {"cell_A": [[-1.156, 6.15, 0.0], [-13.667, 0.0, 0.0], [0.0, 0.0, 53.76]], "symbols": "Al Fe Si Fe Al Si Fe Si Si Fe Si Al Fe Si Fe Al Al Fe Si Fe Al Si Fe Si Si Fe Si Al Fe Si Fe Al Al Fe Si Fe Al Si Fe Si Si Fe Si Al Fe Si Fe Al Al Fe Si Fe Al Si Fe Si Si Fe Si Al Fe Si Fe Al Al Fe Si Fe Al Si Fe Si Si Fe Si Al Fe Si Fe Al Al Fe Si Fe Al Si Fe Si Si Fe Si Al Fe Si Fe Al Al Fe Si Fe Al Si Fe Si Si Fe Si Al Fe Si Fe Al Al Fe Si Fe Al Si Fe Si Si Fe Si Al Fe Si Fe Al Al Fe Si Fe Al Si Fe Si Si Fe Si Al Fe Si Fe Al Al Fe Si Fe Al Si Fe Si Si Fe Si Al Fe Si Fe Al Al Fe Si Fe Al Si Fe Si Si Fe Si Al Fe Si Fe Al Al Fe Si Fe Al Si Fe Si Si Fe Si Al Fe Si Fe Al Zr Zr Zr Zr Zr Zr Zr Zr Zr Zr Zr Zr Zr Zr Zr Zr Zr Zr Zr Zr Zr Zr Zr Zr Zr Zr Zr Zr Zr Zr Zr Zr Zr Zr Zr Zr Zr Zr Zr Zr Zr Zr Zr Zr Zr Zr Zr Zr Zr Zr", "substrate_atoms": 192, "positions_from_the_learned_potential_A": [[-8.51, 2.81, 6.84], [-6.24, 2.78, 7.33], [-9.76, 4.8, 7.66], [-7.4, 4.82, 8.4], [-5.32, 1.0, 8.53], [-7.49, 2.63, 9.2], [-9.78, 3.54, 9.68], [-8.63, 5.76, 9.94], [-6.36, 5.31, 10.44], [-8.57, 1.34, 10.8], [-6.26, 2.23, 11.28], [-8.61, 3.81, 11.75], [-6.4, 0.07, 12.03], [-8.62, 0.28, 12.84], [-7.41, 2.21, 13.22], [-6.54, 4.41, 13.27], [-5.13, 2.45, 13.94], [-8.81, 4.66, 14.0], [-6.45, 0.44, 14.38], [-8.67, 0.64, 15.19], [-7.6, 3.07, 15.46], [-9.94, 4.64, 15.97], [-7.65, 5.51, 16.42], [-5.33, 1.52, 16.79], [-7.61, 1.13, 17.23], [-6.45, 3.28, 17.59], [-8.71, 4.16, 18.04], [-6.5, 5.73, 18.56], [-8.83, 2.01, 18.83], [-6.49, 2.21, 19.64], [-9.84, 4.14, 20.02], [-7.81, 0.19, 20.07], [-7.56, 4.38, 20.74], [-5.53, 0.44, 20.79], [-8.88, 2.37, 21.17], [-6.54, 2.57, 21.99], [-10.03, 5.0, 22.26], [-6.66, 0.42, 22.77], [-8.92, 1.29, 23.22], [-7.76, 3.45, 23.59], [-5.48, 3.06, 24.02], [-8.88, 5.21, 24.39], [-6.58, 6.09, 24.84], [-7.77, 1.51, 25.35], [-6.7, 3.94, 25.62], [-8.92, 4.14, 26.43], [-7.71, 6.07, 26.82], [-5.69, 2.12, 26.87], [-8.83, 0.16, 27.54], [-7.96, 2.37, 27.59], [-6.75, 4.3, 27.97], [-8.97, 4.51, 28.8], [-6.75, 0.75, 29.06], [-9.14, 2.35, 29.51], [-6.81, 3.21, 30.0], [-5.62, 5.43, 30.37], [-7.9, 4.95, 30.89], [-5.61, 0.99, 31.2], [-7.95, 1.84, 31.52], [-5.68, 3.49, 32.15], [-9.12, 5.82, 32.53], [-6.69, 5.72, 33.24], [-9.07, 1.75, 33.62], [-6.75, 1.59, 33.58], [-3.95, 2.81, 6.84], [-1.68, 2.78, 7.33], [-5.21, 4.8, 7.66], [-2.84, 4.82, 8.4], [-0.76, 1.0, 8.53], [-2.93, 2.63, 9.2], [-5.23, 3.54, 9.68], [-4.08, 5.76, 9.94], [-1.8, 5.31, 10.44], [-4.01, 1.34, 10.8], [-1.7, 2.23, 11.28], [-4.05, 3.81, 11.75], [-1.85, 0.07, 12.03], [-4.06, 0.28, 12.84], [-2.85, 2.21, 13.22], [-1.98, 4.41, 13.27], [-0.57, 2.45, 13.94], [-4.26, 4.66, 14.0], [-1.89, 0.44, 14.38], [-4.11, 0.64, 15.19], [-3.04, 3.07, 15.46], [-5.39, 4.64, 15.97], [-3.09, 5.51, 16.42], [-0.78, 1.52, 16.79], [-3.05, 1.13, 17.23], [-1.89, 3.28, 17.59], [-4.15, 4.16, 18.04], [-1.94, 5.73, 18.56], [-4.27, 2.01, 18.83], [-1.94, 2.21, 19.64], [-5.28, 4.14, 20.02], [-3.26, 0.19, 20.07], [-3.0, 4.38, 20.74], [-0.98, 0.44, 20.79], [-4.32, 2.37, 21.17], [-1.99, 2.57, 21.99], [-5.47, 5.0, 22.26], [-2.1, 0.42, 22.77], [-4.37, 1.29, 23.22], [-3.21, 3.45, 23.59], [-0.93, 3.06, 24.02], [-4.32, 5.21, 24.39], [-2.03, 6.09, 24.84], [-3.21, 1.51, 25.35], [-2.15, 3.94, 25.62], [-4.37, 4.14, 26.43], [-3.16, 6.07, 26.82], [-1.13, 2.12, 26.87], [-4.28, 0.16, 27.54], [-3.4, 2.37, 27.59], [-2.2, 4.3, 27.97], [-4.42, 4.5, 28.8], [-2.21, 0.77, 29.06], [-4.53, 2.33, 29.59], [-2.24, 3.25, 30.02], [-1.08, 5.44, 30.32], [-3.34, 4.99, 30.84], [-1.01, 1.07, 31.14], [-3.18, 1.95, 31.69], [-0.99, 3.62, 32.24], [-4.51, 5.9, 32.44], [-2.16, 6.02, 33.19], [-4.49, 1.76, 33.49], [-3.65, 4.01, 33.64], [-13.06, 2.81, 6.84], [-10.79, 2.78, 7.33], [-14.32, 4.8, 7.66], [-11.96, 4.82, 8.4], [-9.88, 1.0, 8.53], [-12.04, 2.63, 9.2], [-0.67, 3.54, 9.68], [-13.19, 5.76, 9.94], [-10.91, 5.31, 10.44], [-13.13, 1.34, 10.8], [-10.81, 2.23, 11.28], [-13.16, 3.81, 11.75], [-10.96, 0.07, 12.03], [-13.17, 0.28, 12.84], [-11.96, 2.21, 13.22], [-11.09, 4.41, 13.27], [-9.68, 2.45, 13.94], [-13.37, 4.66, 14.0], [-11.0, 0.44, 14.38], [-13.22, 0.64, 15.19], [-12.16, 3.07, 15.46], [-14.5, 4.64, 15.97], [-12.2, 5.51, 16.42], [-9.89, 1.52, 16.79], [-12.16, 1.13, 17.23], [-11.0, 3.28, 17.59], [-13.27, 4.16, 18.04], [-11.05, 5.73, 18.56], [-13.38, 2.01, 18.83], [-11.05, 2.21, 19.64], [-14.39, 4.14, 20.02], [-12.37, 0.19, 20.07], [-12.11, 4.38, 20.74], [-10.09, 0.44, 20.79], [-13.43, 2.37, 21.17], [-11.1, 2.57, 21.99], [-14.59, 5.0, 22.26], [-11.22, 0.42, 22.77], [-13.48, 1.29, 23.22], [-12.32, 3.45, 23.59], [-10.04, 3.06, 24.02], [-13.43, 5.21, 24.39], [-11.14, 6.09, 24.84], [-12.33, 1.51, 25.35], [-11.26, 3.94, 25.62], [-13.48, 4.14, 26.43], [-12.27, 6.07, 26.82], [-10.24, 2.12, 26.87], [-13.39, 0.16, 27.54], [-12.52, 2.37, 27.59], [-11.31, 4.3, 27.97], [-13.52, 4.51, 28.77], [-11.32, 0.78, 29.06], [-13.7, 2.35, 29.49], [-11.33, 3.26, 30.0], [-10.17, 5.39, 30.42], [-12.47, 4.98, 30.82], [-10.13, 1.03, 31.2], [-12.48, 2.05, 31.53], [-10.01, 3.52, 32.27], [-13.69, 6.03, 32.29], [-11.38, 5.85, 33.17], [-13.67, 1.92, 33.53], [-11.42, 1.74, 33.74], [-2.51, 4.06, 46.92], [-1.92, 1.0, 46.07], [-1.01, 3.45, 44.27], [-0.43, 0.38, 43.38], [-2.5, 4.07, 41.52], [-1.92, 0.99, 40.58], [-1.02, 3.46, 38.61], [-0.39, 0.38, 38.1], [-2.53, 4.81, 36.07], [-2.15, 1.8, 34.72], [-5.47, 5.29, 46.92], [-4.88, 2.23, 46.07], [-3.97, 4.68, 44.27], [-3.39, 1.61, 43.38], [-5.47, 5.3, 41.52], [-4.89, 2.22, 40.58], [-4.05, 4.59, 38.65], [-3.16, 1.47, 37.81], [-5.39, 5.63, 35.67], [-4.88, 2.58, 35.75], [-7.28, 0.37, 46.92], [-7.85, 3.46, 46.07], [-6.94, 5.91, 44.27], [-6.36, 2.84, 43.38], [-7.27, 0.38, 41.52], [-7.85, 3.45, 40.58], [-6.93, 6.01, 38.66], [-6.68, 2.95, 37.79], [-7.22, 0.29, 35.9], [-7.87, 3.73, 34.76], [-10.24, 1.6, 46.92], [-10.81, 4.69, 46.07], [-8.75, 0.99, 44.27], [-9.32, 4.07, 43.38], [-10.24, 1.61, 41.52], [-10.82, 4.68, 40.58], [-8.78, 0.97, 38.81], [-9.38, 4.12, 37.83], [-9.95, 1.26, 36.0], [-10.75, 4.18, 35.12], [-13.21, 2.83, 46.92], [-13.78, 5.92, 46.07], [-11.71, 2.22, 44.27], [-12.29, 5.3, 43.38], [-13.2, 2.84, 41.52], [-13.78, 5.91, 40.58], [-11.68, 2.26, 38.72], [-12.41, 5.25, 37.71], [-13.07, 2.25, 36.02], [-13.64, 5.08, 34.64]], "relaxed_positions_A": [[-8.51, 2.81, 6.84], [-6.24, 2.78, 7.33], [-9.76, 4.8, 7.66], [-7.4, 4.82, 8.4], [-5.32, 1.0, 8.53], [-7.49, 2.63, 9.2], [-9.78, 3.54, 9.68], [-8.63, 5.76, 9.94], [-6.36, 5.31, 10.44], [-8.57, 1.34, 10.8], [-6.26, 2.23, 11.28], [-8.61, 3.81, 11.75], [-6.4, 0.07, 12.03], [-8.62, 0.28, 12.84], [-7.41, 2.21, 13.22], [-6.54, 4.41, 13.27], [-5.13, 2.45, 13.94], [-8.81, 4.66, 14.0], [-6.45, 0.44, 14.38], [-8.67, 0.64, 15.19], [-7.6, 3.07, 15.46], [-9.94, 4.64, 15.97], [-7.65, 5.51, 16.42], [-5.33, 1.52, 16.79], [-7.61, 1.13, 17.23], [-6.45, 3.28, 17.59], [-8.71, 4.16, 18.04], [-6.5, 5.73, 18.56], [-8.83, 2.01, 18.83], [-6.49, 2.21, 19.64], [-9.84, 4.14, 20.02], [-7.81, 0.19, 20.07], [-7.56, 4.38, 20.74], [-5.53, 0.44, 20.79], [-8.88, 2.37, 21.17], [-6.54, 2.57, 21.99], [-10.03, 5.0, 22.26], [-6.66, 0.42, 22.77], [-8.92, 1.29, 23.22], [-7.76, 3.45, 23.59], [-5.48, 3.06, 24.02], [-8.88, 5.21, 24.39], [-6.58, 6.09, 24.84], [-7.77, 1.51, 25.35], [-6.7, 3.94, 25.62], [-8.92, 4.14, 26.43], [-7.71, 6.07, 26.82], [-5.69, 2.12, 26.87], [-8.83, 0.16, 27.54], [-7.96, 2.37, 27.59], [-6.75, 4.3, 27.97], [-8.96, 4.51, 28.8], [-6.75, 0.75, 29.07], [-9.13, 2.36, 29.52], [-6.79, 3.2, 30.0], [-5.62, 5.38, 30.4], [-7.89, 4.94, 30.89], [-5.62, 0.95, 31.22], [-7.94, 1.79, 31.52], [-5.66, 3.44, 32.16], [-9.11, 5.78, 32.55], [-6.68, 5.68, 33.28], [-9.08, 1.72, 33.64], [-6.77, 1.54, 33.58], [-3.95, 2.81, 6.84], [-1.68, 2.78, 7.33], [-5.21, 4.8, 7.66], [-2.84, 4.82, 8.4], [-0.76, 1.0, 8.53], [-2.93, 2.63, 9.2], [-5.23, 3.54, 9.68], [-4.08, 5.76, 9.94], [-1.8, 5.31, 10.44], [-4.01, 1.34, 10.8], [-1.7, 2.23, 11.28], [-4.05, 3.81, 11.75], [-1.85, 0.07, 12.03], [-4.06, 0.28, 12.84], [-2.85, 2.21, 13.22], [-1.98, 4.41, 13.27], [-0.57, 2.45, 13.94], [-4.26, 4.66, 14.0], [-1.89, 0.44, 14.38], [-4.11, 0.64, 15.19], [-3.04, 3.07, 15.46], [-5.39, 4.64, 15.97], [-3.09, 5.51, 16.42], [-0.78, 1.52, 16.79], [-3.05, 1.13, 17.23], [-1.89, 3.28, 17.59], [-4.15, 4.16, 18.04], [-1.94, 5.73, 18.56], [-4.27, 2.01, 18.83], [-1.94, 2.21, 19.64], [-5.28, 4.14, 20.02], [-3.26, 0.19, 20.07], [-3.0, 4.38, 20.74], [-0.98, 0.44, 20.79], [-4.32, 2.37, 21.17], [-1.99, 2.57, 21.99], [-5.47, 5.0, 22.26], [-2.1, 0.42, 22.77], [-4.37, 1.29, 23.22], [-3.21, 3.45, 23.59], [-0.93, 3.06, 24.02], [-4.32, 5.21, 24.39], [-2.03, 6.09, 24.84], [-3.21, 1.51, 25.35], [-2.15, 3.94, 25.62], [-4.37, 4.14, 26.43], [-3.16, 6.07, 26.82], [-1.13, 2.12, 26.87], [-4.28, 0.16, 27.54], [-3.4, 2.37, 27.59], [-2.2, 4.3, 27.97], [-4.41, 4.5, 28.8], [-2.21, 0.78, 29.05], [-4.53, 2.34, 29.6], [-2.23, 3.25, 30.02], [-1.07, 5.43, 30.34], [-3.33, 5.01, 30.84], [-1.02, 1.04, 31.14], [-3.2, 1.88, 31.67], [-1.01, 3.56, 32.21], [-4.51, 5.86, 32.47], [-2.15, 6.02, 33.22], [-4.5, 1.73, 33.51], [-3.64, 4.01, 33.67], [-13.06, 2.81, 6.84], [-10.79, 2.78, 7.33], [-14.32, 4.8, 7.66], [-11.96, 4.82, 8.4], [-9.88, 1.0, 8.53], [-12.04, 2.63, 9.2], [-0.67, 3.54, 9.68], [-13.19, 5.76, 9.94], [-10.91, 5.31, 10.44], [-13.13, 1.34, 10.8], [-10.81, 2.23, 11.28], [-13.16, 3.81, 11.75], [-10.96, 0.07, 12.03], [-13.17, 0.28, 12.84], [-11.96, 2.21, 13.22], [-11.09, 4.41, 13.27], [-9.68, 2.45, 13.94], [-13.37, 4.66, 14.0], [-11.0, 0.44, 14.38], [-13.22, 0.64, 15.19], [-12.16, 3.07, 15.46], [-14.5, 4.64, 15.97], [-12.2, 5.51, 16.42], [-9.89, 1.52, 16.79], [-12.16, 1.13, 17.23], [-11.0, 3.28, 17.59], [-13.27, 4.16, 18.04], [-11.05, 5.73, 18.56], [-13.38, 2.01, 18.83], [-11.05, 2.21, 19.64], [-14.39, 4.14, 20.02], [-12.37, 0.19, 20.07], [-12.11, 4.38, 20.74], [-10.09, 0.44, 20.79], [-13.43, 2.37, 21.17], [-11.1, 2.57, 21.99], [-14.59, 5.0, 22.26], [-11.22, 0.42, 22.77], [-13.48, 1.29, 23.22], [-12.32, 3.45, 23.59], [-10.04, 3.06, 24.02], [-13.43, 5.21, 24.39], [-11.14, 6.09, 24.84], [-12.33, 1.51, 25.35], [-11.26, 3.94, 25.62], [-13.48, 4.14, 26.43], [-12.27, 6.07, 26.82], [-10.24, 2.12, 26.87], [-13.39, 0.16, 27.54], [-12.52, 2.37, 27.59], [-11.31, 4.3, 27.97], [-13.52, 4.51, 28.77], [-11.31, 0.78, 29.06], [-13.69, 2.37, 29.51], [-11.33, 3.25, 30.0], [-10.17, 5.36, 30.43], [-12.46, 4.99, 30.82], [-10.12, 1.01, 31.19], [-12.48, 2.0, 31.53], [-10.02, 3.48, 32.27], [-13.67, 6.0, 32.33], [-11.37, 5.8, 33.21], [-13.67, 1.93, 33.57], [-11.44, 1.67, 33.74], [-2.51, 4.01, 46.96], [-1.93, 0.94, 46.11], [-1.02, 3.4, 44.31], [-0.44, 0.33, 43.42], [-2.51, 4.01, 41.56], [-1.93, 0.93, 40.62], [-1.03, 3.4, 38.67], [-0.39, 0.28, 38.14], [-2.55, 4.79, 36.11], [-2.17, 1.78, 34.74], [-5.48, 5.24, 46.96], [-4.89, 2.17, 46.11], [-3.98, 4.63, 44.31], [-3.4, 1.56, 43.42], [-5.47, 5.24, 41.56], [-4.89, 2.16, 40.62], [-4.08, 4.52, 38.68], [-3.12, 1.38, 37.85], [-5.42, 5.61, 35.77], [-4.86, 2.54, 35.77], [-7.29, 0.32, 46.96], [-7.86, 3.4, 46.11], [-6.95, 5.86, 44.31], [-6.36, 2.79, 43.42], [-7.28, 0.32, 41.56], [-7.86, 3.39, 40.62], [-6.96, 6.0, 38.65], [-6.67, 2.92, 37.8], [-7.3, 0.21, 35.89], [-7.88, 3.68, 34.78], [-10.25, 1.55, 46.96], [-10.82, 4.63, 46.11], [-8.75, 0.94, 44.31], [-9.33, 4.02, 43.42], [-10.24, 1.55, 41.56], [-10.82, 4.62, 40.62], [-8.81, 0.95, 38.82], [-9.42, 4.07, 37.89], [-9.95, 1.2, 36.0], [-10.78, 4.04, 35.16], [-13.21, 2.78, 46.96], [-13.78, 5.86, 46.11], [-11.72, 2.17, 44.31], [-12.29, 5.25, 43.42], [-13.21, 2.78, 41.56], [-13.79, 5.85, 40.62], [-11.7, 2.22, 38.79], [-12.42, 5.16, 37.72], [-13.06, 2.15, 36.06], [-13.67, 4.93, 34.63]], "largest_force_eV_per_A": 0.046}, "notes_on_the_results": {"warnings": ["Alone, the slab of Fe₃Al₂Si₃ has states deep in its gap, as a face that isn't fully reconstructed does. Its bare levels, the dipole and the work may therefore be far from a real surface's, and so may the line-up where the crystals hardly bond.", "The Fermi level has reached r²SCAN's own valence band, whose carriers hold it back, so the barriers are less sure. The edges are read just behind the relaxed atoms.", "The joined cell has rearranged, moving an atom of Al in Fe₃Al₂Si₃ by 2.5 Å, and another search could end elsewhere."]}, "run_times": ["structure search with the learned potential PET-MAD and D3 (242 atoms): 854 s on 16 vCPUs (AMD EPYC).", "r²SCAN+rVV10 potentials and edges of a bulk crystal in our DFT code (16 atoms): 7 s on 16 vCPUs (AMD EPYC).", "HSE06 band edges of a bulk crystal in our DFT code (16 atoms): 9 s on 16 vCPUs (AMD EPYC).", "r²SCAN+rVV10 relaxation of a slab in our DFT code, 3 runs (50 to 242 atoms): 294 to 1,629 s each on 16 vCPUs (AMD EPYC, Intel Xeon).", "r²SCAN+rVV10 single point of a slab in our DFT code (242 atoms): 442 s on 60 vCPUs (AMD EPYC).", "r²SCAN+rVV10 single point of a slab in our DFT code, 2 runs (50 to 192 atoms): 117 to 671 s each on 16 vCPUs (Intel Xeon)."]}